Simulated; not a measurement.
{"property": "how strain changes a point defect's energies", "host": "silicon", "formula": "Si", "defect": "W on a site of Si", "symbol": "W_Si", "method": "Plane-wave PAW DFT, in a supercell of 256 sites with one k-point away from Γ, Gaussian smearing of 0.01 eV and no symmetry, at 0 K and without vibrations, dispersion or spin–orbit coupling. Each charge starts from its own lowest site, structure and spin, which a search of many sites, rebonded shapes and random moves had found in r²SCAN and HSE06, without strain. Other low shapes or spins were tried again here, and any that came lower was taken. HSE06 relaxed the atoms to 0.005 eV/Å without strain, and to 0.01 at each strain of the series. DD-r²SCAN and r²SCAN each moved the atoms again, without strain. Each method has its own lattice and elastic constants, and its cutoff's middle is 390 eV in HSE06, 450 eV in DD-r²SCAN and 450 eV in r²SCAN. DD-r²SCAN is a dielectric-dependent global hybrid on r²SCAN, whose 8.5% of exact exchange is the inverse of r²SCAN's optical permittivity. G₀W₀ gives only the slope of the host's gap, on r²SCAN's orbitals and lattice and among 6×6×6 k-points, and warned that its gap or screening isn't converged. Each relaxed cell was searched for lower electronic states, with an open shell's net spin held. A strained one starts from the unstrained structure and magnetic order, so another form may come lower under strain. Dipoles come from the stress less the perfect supercell's, averaged over the defect's own symmetry. Charged formation energies have Kumagai and Oba's correction, with r²SCAN's static permittivity and its slope in the strain. Their dipoles take the band edge's own slope, in place of the program's estimated offset.", "known_error": "Against measurements, and as a share of their mean size, HSE06 missed the volumes of 12 dopants in Si, Ge, GaAs and diamond by 20% on average, the pressure shifts of 16 levels in Si, Ge, GaAs and InP by 19%, and the traceless dipoles of 6 defects in Si and diamond by 26%, with every clear sign right. Most of those levels' shifts are largely the band's own. No other host was checked, and so no oxide or nitride.", "definitions": "Strain and stress are positive in tension. The conventional cell's a lies along x and its b in the plane of x and y, and tensors are listed as xx, yy, zz, yz, xz and xy. The elastic dipole is minus the formation energy's slope in the strain, with the atoms' chemical potentials fixed. The relaxation volume is that energy's slope in the pressure, where 1 Å³ is 6.24 meV/GPa. It's the crystal's change of volume at a fixed number of sites. An atom's listed neighbours are only its nearest, and may leave out bonds that are over about a tenth longer. A charged defect's values depend on where its electrons go, and have the Fermi level tied to the valence band's top unless they name the conduction band. Where a strain splits either edge, dipoles and slopes take its mean, while the series takes the highest valence state and the lowest conduction one. Under biaxial strain the crystal is a film on the named plane with a free face, and under uniaxial stress a bar along the named direction with free sides, both by linear elasticity. Slopes are for the printed orientation under each equivalent plane or direction. The series takes at each sign the one that lowers the energy most, as if the defect could turn. Each charge is oriented and turned by itself, so the difference of two charges' printed slopes needn't be a level's.", "notes": [], "host_crystal": {"space_group": "Fd-3m", "a_b_c_Å": {"HSE06": [5.439, 5.439, 5.439], "DD-r²SCAN": [5.438, 5.438, 5.438], "r²SCAN": [5.444, 5.444, 5.444]}, "volume_per_atom_Å3": {"HSE06": 20.11, "DD-r²SCAN": 20.1, "r²SCAN": 20.17}, "bulk_modulus_GPa": {"HSE06": 98, "DD-r²SCAN": 99, "r²SCAN": 97}, "elastic_constants_in_HSE06_GPa": {"C11": 169, "C12": 63, "C44": 81}, "band_gap_eV": {"HSE06": 1.14, "DD-r²SCAN": 1.13, "r²SCAN": 0.77}, "gap_under_pressure_meV_per_GPa": {"HSE06": -17.8, "DD-r²SCAN": -17.0, "r²SCAN": -17.7, "G₀W₀": -15.4}, "dipole_to_add_per_unit_charge_for_the_conduction_band_in_HSE06_eV": [-1.7, -1.7, -1.7, 0.0, 0.0, 0.0]}, "states": [{"charge": 0, "net_spin_μB": 2, "structure_in_HSE06": {"point_group_within_0.04_Å": "-43m", "in_words": "One W has 4 Si at 2.44 Å, and lies on a site of Si, which in the perfect crystal has 4 neighbours at a mean 2.35 Å. The largest moments, in μB, are 1.56 on W.", "nearest_atoms_Å": ["W 0.00 0.00 0.00", "Si 1.41 1.41 1.41", "Si 1.41 -1.41 -1.41", "Si -1.41 1.41 -1.41", "Si -1.41 -1.41 1.41"]}, "Bader_charges_and_volumes_in_HSE06": "W +0.20 e and 24.3 Å³", "elastic_dipole_eV": {"HSE06": [4.0, 4.0, 4.0, 0.0, 0.0, 0.0], "DD-r²SCAN": [4.0, 4.0, 4.0, 0.0, 0.0, 0.0], "r²SCAN": [3.7, 3.7, 3.7, 0.0, 0.0, 0.0]}, "relaxation_volume_Å3": {"HSE06": 6.5, "DD-r²SCAN": 6.4, "r²SCAN": 6.2}, "slopes_of_the_formation_energy": {"meV_per_%_of_biaxial_strain": {"(0 0 1), (0 1 0), (1 0 0)": {"HSE06": -50, "DD-r²SCAN": -50, "r²SCAN": -47}}, "meV_per_%_of_strain_under_uniaxial_stress": {"[1 1 0], [1 -1 0], [1 0 -1], [0 1 1], [1 0 1], [0 1 -1]": {"HSE06": -23, "DD-r²SCAN": -23, "r²SCAN": -22}}}}, {"charge": -1, "net_spin_μB": 1, "structure_in_HSE06": {"point_group_within_0.04_Å": "-42m", "in_words": "One W has 4 Si at 2.41 Å, and lies on a site of Si, which in the perfect crystal has 4 neighbours at a mean 2.35 Å. The largest moments, in μB, are 0.80 on W.", "nearest_atoms_Å": ["W 0.00 0.00 0.00", "Si 1.40 1.40 -1.38", "Si 1.40 -1.40 1.38", "Si -1.40 1.40 1.38", "Si -1.40 -1.40 -1.38"]}, "Bader_charges_and_volumes_in_HSE06": "W +0.17 e and 23.9 Å³", "elastic_dipole_eV": {"HSE06": [2.2, 2.2, 4.5, 0.0, 0.0, 0.0], "DD-r²SCAN": [2.1, 2.1, 4.6, 0.0, 0.0, 0.0], "r²SCAN": [1.7, 1.7, 4.4, 0.0, 0.0, 0.0]}, "relaxation_volume_Å3": {"HSE06": 4.9, "DD-r²SCAN": 4.7, "r²SCAN": 4.3}, "relaxation_volume_with_the_Fermi_level_at_the_conduction_band_Å3": {"HSE06": 7.7, "DD-r²SCAN": 7.5, "r²SCAN": 7.2}, "slopes_of_the_formation_energy": {"meV_per_%_of_biaxial_strain": {"(0 0 1)": {"HSE06": -11, "DD-r²SCAN": -8, "r²SCAN": -2}, "(0 1 0), (1 0 0)": {"HSE06": -51, "DD-r²SCAN": -52, "r²SCAN": -49}}, "meV_per_%_of_strain_under_uniaxial_stress": {"[1 1 0], [1 -1 0]": {"HSE06": -5, "DD-r²SCAN": -4, "r²SCAN": -1}, "[1 0 -1], [0 1 1], [1 0 1], [0 1 -1]": {"HSE06": -24, "DD-r²SCAN": -24, "r²SCAN": -23}}}}], "levels": [{"transition": "(0/-1)", "notes": ["In r²SCAN it lies outside the gap."], "above_the_valence_band_eV": {"HSE06": 1.08, "DD-r²SCAN": 1.05, "r²SCAN": 0.79}, "growth_of_its_distance_from_the_valence_band_meV_per_GPa": {"HSE06": -10, "DD-r²SCAN": -10, "r²SCAN": -12}, "growth_of_its_distance_from_the_conduction_band_meV_per_GPa": {"HSE06": -8, "DD-r²SCAN": -7, "r²SCAN": -6}}], "agreement_of_the_methods": "Each of the defect's volumes and slopes has 3 methods. Of the 10 that aren't close to zero, they agree on every sign, and their range is a median 7% of the largest size. They agree on the order of the charges' volumes.", "series_in_HSE06": {"hydrostatic_pressure": {"volume_change_%": [-1.5, 0.0, 1.5], "pressure_GPa": [1.52, 0.0, -1.42], "band_gap_eV": [1.109, 1.136, 1.162], "charge_0": {"change_in_formation_energy_meV": [60, 0, -59], "mean_distance_from_W_to_its_4_nearest_Si_Å": [2.436, 2.445, 2.454]}, "charge_-1": {"change_in_formation_energy_meV": [45, 0, -45], "mean_distance_from_W_to_its_4_nearest_Si_Å": [2.402, 2.411, 2.419]}, "(0/-1)_above_the_valence_band_eV": [1.066, 1.082, 1.096]}, "biaxial_strain_on_(0 0 1)_unless_another_is_named": {"strain_%": [-2.0, -1.0, 0.0, 1.0, 2.0], "stress_GPa": [-3.92, -1.9, 0.0, 1.8, 3.49], "volume_change_per_unit_strain": 1.26, "band_gap_eV": [0.89, 1.015, 1.136, 0.965, 0.799], "rise_of_the_valence_top_beyond_its_mean_slope_meV": [97, 46, 0, 86, 169], "what_spin–orbit_coupling_would_add_to_that_rise_meV": [0, 0, 0, -14, -16], "charge_0": {"change_in_formation_energy_meV": [78, 45, 0, -54, -114], "mean_distance_from_W_to_its_4_nearest_Si_Å": [2.43, 2.437, 2.445, 2.453, 2.461]}, "charge_-1": {"plane": ["(0 0 1)", "(0 0 1)", null, "(0 1 0)", "(0 1 0)"], "change_in_formation_energy_meV": [-101, -41, 0, -153, -311], "mean_distance_from_W_to_its_4_nearest_Si_Å": [2.398, 2.404, 2.411, 2.418, 2.427]}, "(0/-1)_above_the_valence_band_eV": [0.902, 0.996, 1.082, 0.983, 0.884], "notes": ["At -2%, +1% and +2%, (0/-1) lies in the conduction band, so the charge -1 isn't stable in the gap there, though the supercell holds it."]}, "uniaxial_stress_along_[1 1 0]_unless_another_is_named": {"strain_%": [-1.0, 0.0, 1.0], "stress_GPa": [-1.76, 0.0, 1.7], "volume_change_per_unit_strain": 0.59, "band_gap_eV": [1.027, 1.136, 1.048], "rise_of_the_valence_top_beyond_its_mean_slope_meV": [74, 0, 40], "what_spin–orbit_coupling_would_add_to_that_rise_meV": [-13, 0, -5], "charge_0": {"change_in_formation_energy_meV": [20, 0, -26], "mean_distance_from_W_to_its_4_nearest_Si_Å": [2.441, 2.445, 2.449]}, "charge_-1": {"direction": ["[1 1 0]", null, "[1 0 -1]"], "change_in_formation_energy_meV": [-73, 0, -70], "mean_distance_from_W_to_its_4_nearest_Si_Å": [2.408, 2.411, 2.415]}, "(0/-1)_above_the_valence_band_eV": [0.989, 1.082, 1.038]}}, "run_times": ["r²SCAN relaxation and search for lower states of the perfect supercell, in the DFT code (256 atoms): 158 s on 16 vCPUs (AMD EPYC).", "r²SCAN relaxation, in the DFT code, 2 runs (256 atoms): 210 to 250 s each on 8 vCPUs (AMD EPYC).", "HSE06 relaxation and search for lower states of the perfect supercell, in the DFT code (256 atoms): 30 s on one H200.", "HSE06 relaxation and search for lower states, in the DFT code (256 atoms): 49 s on one H200.", "HSE06 relaxations and searches for lower states under strain of the perfect supercell, in the DFT code, 3 runs (256 atoms): 59 to 105 s each on one H100.", "HSE06 relaxations and searches for lower states under strain of the perfect supercell, in the DFT code, 2 runs (256 atoms): 56 to 61 s each on one H200.", "HSE06 relaxations and searches for lower states under strain, in the DFT code, 2 runs (256 atoms): 286 to 570 s each on one H100.", "HSE06 relaxation and search for lower states, in the DFT code (256 atoms): 105 s on one H100.", "DD-r²SCAN relaxation and search for lower states of the perfect supercell, in the DFT code (256 atoms): 47 s on one H200.", "DD-r²SCAN relaxation and search for lower states, in the DFT code, 2 runs (256 atoms): 52 to 120 s each on one H200.", "r²SCAN relaxation and search for lower states, in the DFT code, 2 runs (256 atoms): 272 to 542 s each on 16 vCPUs (AMD EPYC)."]}